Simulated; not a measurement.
{"film": "amorphous In–Ga–Zn oxide (In:Ga:Zn = 2:1:1)", "defect": "one added O", "series": "Added O atoms in amorphous In–Ga–Zn oxide (In:Ga:Zn = 2:1:1), from site to site", "method": "Plane-wave PAW DFT in our DFT code, at the one k-point (¼, ¼, ¼) and at the film's own fixed lattice. r²SCAN found the structures, with the middle of a smooth cutoff at 330 eV in the searches and then at 540 eV. HSE06, DD-PBE0 and HISS are single points at those structures, at 510 eV. DD-PBE0 has 1/ε∞ = 0.267 of exact exchange, by the film's calculated ε∞, and HISS is a double range-separated hybrid. An even number of electrons was relaxed without spin, and then tested for a lower magnetic state in r²SCAN, but in the hybrids only at a peroxide's saddles with a narrow gap. \"HSE06, relaxed\" is no single point, but has each structure converged again in HSE06. At each charge DFT relaxed starting structures about the site. Where a first round of those gave a form of the wanted sort, with an even number of electrons, a learned potential proposed more. The lowest form of that sort was taken, which needn't be the lowest in the cell. Where hops were searched, it then settled, step by step, into any lower minimum that it reaches with its charge kept, either over less than 0.2 eV or, if that minimum is no hop away, by a way no higher than its lowest hop. The film wasn't annealed about it. At −2 the added O is an oxide ion like the rest, and is taken to be the one that is left over when all O are matched to the perfect film's sites by the least movement. At 0 two O are bonded, as a peroxide. The first starts lay within about 3.5 Å of the chosen O, and were followed wherever they relaxed to. The charge −1, which has one hole within 4.2 Å of the added O, was searched from their forms. A single hole counts as trapped if two atoms have at least 0.45 of its spin in r²SCAN, by Hirshfeld's moments. r²SCAN tends to spread a hole, and to distort the film too little about it. It may find none where a hybrid would, and the hybrids' single points may bind one too weakly. That, or a missed form, would make the correlation energy U too low. So a hole was also relaxed in HSE06 directly, with the metals pushed back from one O near the defect, and the spin set there. It began from r²SCAN's lowest minimum, or from the form with no hole, and r²SCAN's starts may include its result. In \"HSE06, relaxed\", levels and comparisons between sites take the lower of the two forms, unless that hole went over 4.2 Å away. Where it's over 0.1 eV the lower, those comparisons leave out the other methods' values that involve this charge, as a film's means always do. They leave out those values in every method where HSE06's hole didn't stay at the defect, and r²SCAN's lies over 0.2 eV above one that spread or went elsewhere. A hop moves the defect by over 1.5 Å, or changes which anions are bonded to each other. It keeps its charge all the way, and in r²SCAN has a barrier back of at least 0.15 eV. Ways on which the charge leaves for a band weren't aimed at, and don't count. An oxide ion often moves by pushing on the next, so any O within 3 Å of it may make that move. But where the spare's own place moves no more than 1.5 Å, it's called a rearrangement, and isn't ranked among the ion's hops. A peroxide's paths were searched without spin, so a lower one on which its two holes part would be missed. A hop's barrier is r²SCAN's highest saddle over the start, with no zero-point energy or correction for images. Where it has several, those within 0.1 eV of that one were tested too, and some lower ones, as where its prefactor is large. So was every saddle at which a peroxide's bond is over 1.6 Å long, or shared with a third O, as the hybrids raise those. Its rate adds the waiting time over any of them that lengthens the wait by a quarter or more in some method. An untested one may still be the slowest. A rate is along that one way, and counts no time in any minimum but the start. A hop's end may fall further. A single hop may be undone, so these aren't the activation energies of diffusion. Climbing-image nudged elastic bands (NEBs) ran towards the likeliest neighbouring minima. A saddle was sought at each hump, and any that converged was relaxed down both sides, until saddles, or NEBs with no hump, joined the two ends, or a few rounds had run. The lowest hops found are given, with each sort of end in turn. Rates are from harmonic transition-state theory with quantum modes and no thermal expansion, times Skodje and Truhlar's tunnelling factor for a parabolic barrier. A prefactor is one saddle's rate divided by exp(−barrier/kT), so it includes the zero-point energy, which the barrier leaves out. Every method's rate has r²SCAN's prefactor, in which any other mode within 15 cm⁻¹ of zero counts as 15. The modes are the whole cell's, at the lower cutoff. Structures and charges are r²SCAN's. A way that was still unjoined after a few rounds of NEBs was dropped, unless those put it under every joined hop, in which case more were run. In, Ga and Zn count as bonded to O, F or N within 2.65, 2.35 and 2.5 Å, and to Cl within 0.35 more. Two anions are bonded within 2.1 Å, or 2.3 with Cl. A metal's count of O leaves out an added O₂. Its bond to O is broken or made if it passes that length by 0.15 Å on both sides.", "film's_making": "The film is modelled by 8 cubic, periodic and stoichiometric cells of 171 atoms, with no surface and no hydrogen of their own. A learned potential cooled each from a melt, at 10 K/ps from 1,900 to 700 K, at no pressure. r²SCAN relaxed the cells to zero pressure, though a cube keeps a shear stress of about 1 GPa, and aged them: it put a vacancy (neutral, and +2) or a proton at each O, or a hydride beside each metal atom, relaxed, undid that and relaxed again, and kept any form that was over 0.04 eV lower with no O–O or metal–metal bond. A wider search can still find lower ones. A sputtered or ALD film isn't made so, and its structure may differ.", "known_errors": "At 14 sites of seven such defects in two compositions, r²SCAN's search was repeated with about twice the starts and paths. Two, of F and Cl in an O's place, found lower starts and hadn't ended. Of the others' 14 lowest barriers, eight stayed within 0.05 eV, and six fell, by 3 to 23%, so a lower hop is often missed. Converged again in cells four times as large, in r²SCAN at the lower cutoff, 13 barriers moved by 0.06 eV (root mean square; 4% of their mean), and one of them by about 20%. Another, which moves 26 atoms, didn't converge there. At the same structures, 94 r²SCAN barriers, none of them O₂'s, differed in VASP by 0.05 eV (root mean square; 4% of their mean), and the oxide ion's by 9%. Against the RPA at the same structures, 131 barriers of F, Cl, N₂ and the oxide ion differed by 8% in r²SCAN, 4% in HSE06, 5% in DD-PBE0 and 14% in HISS (root mean squares, over their mean of 1.3 eV). But 31 of a peroxide were on average 5% under the RPA's in r²SCAN, and 28% over it in HSE06, 33% in DD-PBE0 and 55% in HISS. These defects' prefactors weren't tested, and nor was the harmonic approximation.", "lab_check": "We know of no measured barrier or rate that is surely this defect's, so these values are unchecked.", "cell": {"atoms": "In36 Ga18 Zn18 O99", "side_Å": 13.0, "film's_density_g/cm³": 6.1}, "site": "cell 3, site 115, an O that was chosen at random, apart from its cell's others", "charges": [{"charge": "−2", "start": {"it_is": "an oxide ion", "its_anions": [{"atom": "O", "its_metals_(and_how_many_O_each_has)": "Ga at 2.08 Å (5 O), In at 2.12 Å (5 O), In at 2.24 Å (6 O), In at 2.42 Å (5 O)", "Bader_charge_e": -1.33}]}, "other_charges'_lowest_forms,_with_electrons_at_the_conduction_edge": {"0": {"away_Å": 7.4, "over_this_start,_with_that_move_but_no_barrier_eV": {"r²SCAN": 2.05, "HSE06": 2.28, "DD-PBE0": 3.0, "HISS": 3.0, "HSE06, relaxed": 2.37}}, "−1": {"away_Å": 0.2, "over_this_start,_with_that_move_but_no_barrier_eV": {"HSE06, relaxed": 1.58}}}, "search": "22 relaxations at neighbouring places, 18 NEBs and 17 saddles, some of which may be the same", "hops": [{"hop": "the spare oxide ion moves on", "the_spare's_place_moves,_whichever_O_takes_it,_by_Å": 6.83, "saddles_on_the_way": 2, "film's_change": {"furthest_move": "O by 2.27 Å", "move_over_0.5_Å": "8 O, 2 Zn and 1 In", "bonds_broken": "3 In–O, 2 Ga–O and 3 Zn–O", "bonds_made": "6 In–O and 4 Zn–O"}, "saddle": {"its_unstable_mode_moves_most": "O", "moving_O's_metals": "Zn at 1.91 Å (4 O), Zn at 2.05 Å (5 O), In at 2.16 Å (5 O)", "atoms_within_3.5_Å_of_the_moving_O_xyz": "O 0.00 0.00 0.00; Zn 1.05 0.00 -1.60; Zn 1.49 -0.42 1.35; In -2.03 -0.03 -0.74; Ga -0.93 1.70 1.45; O -2.21 0.34 1.41; O 0.66 1.35 2.35; O 1.53 -2.29 0.75; O -1.07 2.73 -0.11; O -1.91 -2.07 -0.88; O -0.34 -0.24 -2.93; In -0.34 -2.95 0.18; O 1.61 1.85 -2.01; O 3.08 0.81 0.89; O 2.86 -0.66 -1.86", "imaginary_wavenumber_cm⁻¹": 68}, "end": {"it_is": "an oxide ion", "its_anions": [{"atom": "O", "its_metals_(and_how_many_O_each_has)": "Zn at 2.07 Å (5 O), In at 2.07 Å (5 O), In at 2.25 Å (6 O), Zn at 2.35 Å (5 O), In at 2.51 Å (5 O)", "Bader_charge_e": -1.29}]}, "end_over_the_start_eV": {"r²SCAN": 0.91, "HSE06": 0.91, "DD-PBE0": 0.9, "HISS": 0.82, "HSE06, relaxed": 0.87}, "barrier_eV": {"r²SCAN": 1.24, "HSE06": 1.11, "DD-PBE0": 1.08, "HISS": 0.9, "HSE06, relaxed": 1.09}, "barrier's_range_across_methods": {"eV": 0.34, "percent_of_their_mean": 31}, "zero-point_change_eV": 0.06, "rates": {"100 °C": {"prefactor_THz": 9.4, "log10_of_the_rate_per_second": {"r²SCAN": -3.7, "HSE06": -2.0, "DD-PBE0": -1.6, "HISS": 0.8, "HSE06, relaxed": -1.8}, "range_in_decades": 4.6}, "250 °C": {"prefactor_THz": 15.0, "log10_of_the_rate_per_second": {"r²SCAN": 1.3, "HSE06": 2.5, "DD-PBE0": 2.7, "HISS": 4.5, "HSE06, relaxed": 2.7}, "range_in_decades": 3.2}, "400 °C": {"prefactor_THz": 18.0, "log10_of_the_rate_per_second": {"r²SCAN": 4.0, "HSE06": 5.0, "DD-PBE0": 5.2, "HISS": 6.5, "HSE06, relaxed": 5.1}, "range_in_decades": 2.5}}}, {"hop": "the spare oxide ion moves on", "the_spare's_place_moves,_whichever_O_takes_it,_by_Å": 4.49, "saddles_on_the_way": 1, "film's_change": {"furthest_move": "O by 1.96 Å", "move_over_0.5_Å": "10 O, 2 Zn, 1 In and 1 Ga", "bonds_broken": "5 In–O, 2 Ga–O and 2 Zn–O", "bonds_made": "6 In–O and 3 Zn–O"}, "saddle": {"its_unstable_mode_moves_most": "O", "moving_O's_metals": "Zn at 1.98 Å (5 O), In at 2.14 Å (7 O), Zn at 2.43 Å (5 O)", "atoms_within_3.5_Å_of_the_moving_O_xyz": "O 0.00 0.00 0.00; Zn -0.20 -1.30 -1.48; In -0.40 1.89 -0.92; Ga -1.92 0.18 1.38; Ga 1.14 0.68 1.97; Zn 0.40 -1.86 1.50; O -0.46 -0.26 2.51; O 2.15 -0.77 1.24; O -0.06 0.46 -2.57; O 0.83 2.24 1.07; In 2.51 -0.21 -0.89; O -2.57 0.68 -0.32; O -0.31 -2.88 0.02; O 1.66 -2.01 -1.80; O -2.79 -1.48 1.28", "imaginary_wavenumber_cm⁻¹": 166}, "end": {"it_is": "an oxide ion", "its_anions": [{"atom": "O", "its_metals_(and_how_many_O_each_has)": "Zn at 2.01 Å (5 O), In at 2.13 Å (6 O), In at 2.15 Å (7 O)", "Bader_charge_e": -1.28}]}, "end_over_the_start_eV": {"r²SCAN": 1.01, "HSE06": 0.95, "DD-PBE0": 0.94, "HISS": 0.9, "HSE06, relaxed": 0.94}, "barrier_eV": {"r²SCAN": 1.37, "HSE06": 1.32, "DD-PBE0": 1.31, "HISS": 1.33, "HSE06, relaxed": 1.31}, "barrier's_range_across_methods": {"eV": 0.07, "percent_of_their_mean": 5}, "zero-point_change_eV": 0.01, "rates": {"100 °C": {"prefactor_THz": 39.0, "log10_of_the_rate_per_second": {"r²SCAN": -4.9, "HSE06": -4.2, "DD-PBE0": -4.2, "HISS": -4.4, "HSE06, relaxed": -4.0}, "range_in_decades": 0.9}, "250 °C": {"prefactor_THz": 45.0, "log10_of_the_rate_per_second": {"r²SCAN": 0.4, "HSE06": 0.9, "DD-PBE0": 1.0, "HISS": 0.8, "HSE06, relaxed": 1.1}, "range_in_decades": 0.6}, "400 °C": {"prefactor_THz": 48.0, "log10_of_the_rate_per_second": {"r²SCAN": 3.4, "HSE06": 3.8, "DD-PBE0": 3.8, "HISS": 3.7, "HSE06, relaxed": 3.9}, "range_in_decades": 0.5}}, "notes": ["Much of the cell rearranges on the way, so its barrier and prefactor may depend strongly on the cell's size."]}], "barriers_of_the_other_hops_that_were_found,_in_r²SCAN_at_the_lower_cutoff_eV": [1.96, 2.11]}, {"charge": "0", "start": {"it_is": "a peroxide ion", "bonds": ["O–O at 1.501 Å"], "its_anions": [{"atom": "O", "its_metals_(and_how_many_O_each_has)": "In at 2.09 Å (6 O), In at 2.21 Å (6 O), In at 2.50 Å (6 O)", "Bader_charge_e": -0.74}, {"atom": "O", "its_metals_(and_how_many_O_each_has)": "Zn at 2.03 Å (5 O), In at 2.20 Å (6 O), In at 2.54 Å (6 O)", "Bader_charge_e": -0.7}]}, "other_charges'_lowest_forms,_with_electrons_at_the_conduction_edge": {"−1": {"away_Å": 7.3, "over_this_start,_with_that_move_but_no_barrier_eV": {"HSE06, relaxed": -0.79}}, "−2": {"away_Å": 7.4, "over_this_start,_with_that_move_but_no_barrier_eV": {"r²SCAN": -2.05, "HSE06": -2.28, "DD-PBE0": -3.0, "HISS": -3.0, "HSE06, relaxed": -2.37}}}, "search": "36 relaxations at neighbouring places, 18 NEBs and 17 saddles, some of which may be the same", "hops": [{"hop": "the O–O bond passes to another pair of O", "saddles_on_the_way": 1, "film's_change": {"furthest_move": "O by 1.79 Å", "move_over_0.5_Å": "4 O", "bonds_broken": "2 In–O and 1 Zn–O", "bonds_made": "2 In–O"}, "saddle": {"its_unstable_mode_moves_most": "O", "bonds": ["O–O at 1.997 Å", "O–O at 1.943 Å"], "its_anions": [{"atom": "O", "its_metals_(and_how_many_O_each_has)": "Zn at 2.05 Å (5 O), In at 2.09 Å (5 O), In at 2.19 Å (6 O)", "Bader_charge_e": -1.03}, {"atom": "O", "its_metals_(and_how_many_O_each_has)": "Zn at 1.97 Å (4 O), In at 2.18 Å (5 O), In at 2.18 Å (6 O)", "Bader_charge_e": -1.02}, {"atom": "O", "its_metals_(and_how_many_O_each_has)": "In at 2.14 Å (5 O), In at 2.29 Å (6 O), In at 2.38 Å (5 O)", "Bader_charge_e": -0.71}], "moving_O's_metals": "In at 2.14 Å (5 O), In at 2.29 Å (6 O), In at 2.38 Å (5 O)", "atoms_within_3.5_Å_of_the_moving_O_xyz": "O 0.00 0.00 0.00; O 0.04 1.69 -0.95; O 0.18 -1.79 0.87; In 0.35 0.81 1.95; In 0.60 0.00 -2.21; In -1.49 -1.81 -0.40; Zn 2.11 -1.55 0.23; O 2.41 0.14 1.33; O -1.31 -0.84 -2.32; O -1.81 0.94 2.04; O 1.59 -1.87 -1.63; Ga -2.38 2.10 0.78; O -3.02 1.38 -0.79; In -1.67 2.05 -2.25", "imaginary_wavenumber_cm⁻¹": 293}, "end": {"it_is": "a peroxide ion", "bonds": ["O–O at 1.475 Å"], "its_anions": [{"atom": "O", "its_metals_(and_how_many_O_each_has)": "Zn at 1.94 Å (4 O), In at 2.19 Å (5 O)", "Bader_charge_e": -0.72}, {"atom": "O", "its_metals_(and_how_many_O_each_has)": "In at 2.14 Å (5 O), In at 2.20 Å (6 O)", "Bader_charge_e": -0.71}]}, "end_over_the_start_eV": {"r²SCAN": 0.24, "HSE06": 0.15, "DD-PBE0": 0.15, "HISS": 0.06, "HSE06, relaxed": 0.15}, "barrier_eV": {"r²SCAN": 0.93, "HSE06": 1.31, "DD-PBE0": 1.36, "HISS": 1.61, "HSE06, relaxed": 1.28}, "barrier's_range_across_methods": {"eV": 0.69, "percent_of_their_mean": 53}, "zero-point_change_eV": -0.03, "rates": {"100 °C": {"prefactor_THz": 73.0, "log10_of_the_rate_per_second": {"r²SCAN": 1.3, "HSE06": -3.8, "DD-PBE0": -4.6, "HISS": -7.9, "HSE06, relaxed": -3.4}, "range_in_decades": 9.3}, "250 °C": {"prefactor_THz": 65.0, "log10_of_the_rate_per_second": {"r²SCAN": 4.9, "HSE06": 1.2, "DD-PBE0": 0.7, "HISS": -1.7, "HSE06, relaxed": 1.5}, "range_in_decades": 6.6}, "400 °C": {"prefactor_THz": 62.0, "log10_of_the_rate_per_second": {"r²SCAN": 6.8, "HSE06": 4.0, "DD-PBE0": 3.6, "HISS": 1.7, "HSE06, relaxed": 4.2}, "range_in_decades": 5.1}}}], "barriers_of_the_other_hops_that_were_found,_in_r²SCAN_at_the_lower_cutoff_eV": [1.23, 1.26, 1.33, 1.49, 1.59, 2.03, 2.05], "notes": ["In r²SCAN, HSE06, DD-PBE0, HISS and relaxed HSE06, another charge's lowest form lies under the top of every hop that was found, so it may sooner change its charge in a film that has free electrons. Doing so in place may take more."]}], "note_on_the_runs": "A run of rough relaxations has up to four, with the time of all and the steps of the longest.", "run_times": ["rough r²SCAN relaxations of a search, in our DFT code, 15 runs (172 atoms): 394 to 1,222 s each on 4 vCPUs (AMD EPYC, AMD EPYC 9755, Intel Xeon).", "rough r²SCAN bands, with their saddles and descents, in our DFT code, 36 runs (172 atoms): 201 to 4,225 s each on 4 vCPUs (AMD EPYC, AMD EPYC 9755, Intel Xeon).", "r²SCAN saddle search and single point, in our DFT code, 3 runs (172 atoms): 359 to 483 s each on 8 vCPUs (AMD EPYC, AMD EPYC 9755).", "single points in HSE06, DD-PBE0, HISS, with the search for lower states, in our DFT code, 6 runs (172 atoms): 39 to 59 s each on one H100.", "HSE06 saddle search and single point, in our DFT code, 3 runs (172 atoms): 38 to 49 s each on one H100.", "r²SCAN relaxation and single point, in our DFT code, 3 runs (172 atoms): 261 to 428 s each on 8 vCPUs (AMD EPYC 9755, Intel Xeon).", "HSE06 relaxation and single point, in our DFT code, 3 runs (172 atoms): 23 to 27 s each on one H100.", "the whole cell's rough r²SCAN force constants, by finite differences, in our DFT code, 5 runs (172 atoms): 189 to 227 s each on one H100."]}